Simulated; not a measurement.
{"formula": "TiRh2P12", "space_group": "C2/c", "property": "Bader charges", "method": {"name": "r²SCAN, with Bader's analysis of the density", "program": "our DFT code", "known_error": "In our tests on over 100 crystals, our DFT code's and VASP's mean charges of an element differed by 0.01 e in the median, and by about 0.3 e at most, in perchlorates, where our DFT code's match a calculation with all the electrons."}, "notes": ["Sites are numbered by element in the order of the structure's list, and are given only where an element's atoms differ by 0.05 e or more.", "A Bader charge is not an oxidation state: in a salt it's usually smaller, and in an alloy it also counts how the atoms share the space.", "Our own script averages the atoms' charges, and gives any maximum of the density on a bond between two like atoms of a non-metal or metalloid to those atoms.", "Electrons between the atoms, as in an electride, count as an atom's unless the density has a maximum there.", "The remaining notes are on the crystal's structure and ground state.", "r²SCAN can give a metal moments that are too large, or that the real one lacks, and can choose the wrong order."], "structure": {"cell": {"a": 16.895, "b": 5.794, "c": 10.923, "beta": 117.64}, "sites": [["Ti", "4e", 0, 0.1969, 0.25], ["Rh", "8f", 0.1696, 0.3212, 0.0522], ["P", "8f", 0.0228, 0.4593, 0.9209], ["P", "8f", 0.0647, 0.1444, 0.6721], ["P", "8f", 0.1118, 0.0587, 0.5076], ["P", "8f", 0.1518, 0.333, 0.2532], ["P", "8f", 0.1808, 0.3167, 0.8448], ["P", "8f", 0.2265, 0.3004, 0.5756]], "relaxed_in": "r²SCAN", "starting_structure": "a guess, made by putting other elements into another crystal's structure, and relaxing or resizing it with learned potentials"}, "values": {"mean_charges_e": {"Ti": 1.49, "Rh": 0.04, "P": -0.13}, "charges_of_unlike_sites_e": {"P1": -0.19, "P2": -0.2, "P3": -0.17, "P4": -0.15, "P5": -0.04, "P6": -0.03}, "mean_basin_volumes_Å3": {"Ti": 10.3, "Rh": 15.1, "P": 16.4}}, "ground_state": {"method": "r²SCAN", "program": "our DFT code", "energy_above_hull_meV_per_atom": 30, "magnetic_order": "ferromagnetic"}, "run_times": {"this_property": ["Our DFT code, r²SCAN single point with Bader charges (30 atoms, 240 k-points, spin-polarised): 2.0 min on 16 vCPUs (AMD EPYC)."]}}